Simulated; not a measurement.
{"series": "The ideal strength of WC-type WC in shear on (0 0 0 1) along [1 -1 0 0], by pressure", "what_changes": "the hydrostatic pressure", "about": "These values are gathered from the members' own records, and the series may have further members that aren't given here. A pair of members is compared in the methods that have both. The methods disagree on it if two put it in opposite orders, each by more than any stated margin, and it's otherwise too close to tell if one is within that margin. Signs are counted likewise. A percentage is null where the mean size is within the margin. Agreement between methods doesn't show that they're right.", "quantities": [{"quantity": "the peak stress, in GPa", "methods_and_checks": [{"for": ["-2 GPa", "4 GPa", "8 GPa"], "about": "The ideal strength is the first peak of the true stress against the engineering strain, along a path that keeps the cell's periodicity and the symmetry that the load leaves. It is an upper bound for a crystal with no defects, and real ones usually fail far below it. Each functional followed its own path in VASP 6.6.1 (a patched build). Values of this sort haven't been checked against measurements."}, {"for": ["0 GPa"], "about": "The ideal strength is the first peak of the true stress against the engineering strain, along a path that keeps the cell's periodicity and the symmetry that the load leaves. It is an upper bound for a crystal with no defects, and real ones usually fail far below it. Each functional followed its own path in VASP 6.6.1 (a patched build). On the cases calculated so far, the main method missed its check against published measurements, most of them taken from abstracts or at second hand: a crystal's lowest limit in shear differed from the stress at an indenter's first pop-in by 38% (1.9 GPa) at the median of 22 crystals, and was the higher in 12, and the order was right in 83% of the pairs whose measurements differ by over 30%."}], "members": [{"member": "-2 GPa", "r2SCAN": 35.7, "PBEsol": 36.2, "RPBE": 32.3}, {"member": "0 GPa", "r2SCAN": 36.5, "PBEsol": 36.9, "RPBE": 33.0}, {"member": "4 GPa", "r2SCAN": 37.9, "PBEsol": 38.3, "RPBE": 34.4}, {"member": "8 GPa", "r2SCAN": 39.3, "PBEsol": 39.6, "RPBE": 35.8}], "agreement": {"margin": 0.2, "all methods": {"on_each_member's_sign": {"agree": 4, "disagree": 0}, "on_each_pair's_order": {"agree": 6, "disagree": 0}}, "PBEsol against r2SCAN": {"on_each_member's_sign": {"agree": 4, "disagree": 0}, "on_each_pair's_order": {"agree": 6, "disagree": 0}, "mean_difference": 0.4, "mean_absolute_difference_as_percent_of_the_mean_size": 1.1, "mean_absolute_difference_in_changes_between_members_as_percent_of_their_mean_size": 4.9}, "RPBE against r2SCAN": {"on_each_member's_sign": {"agree": 4, "disagree": 0}, "on_each_pair's_order": {"agree": 6, "disagree": 0}, "mean_difference": -3.48, "mean_absolute_difference_as_percent_of_the_mean_size": 9.3, "mean_absolute_difference_in_changes_between_members_as_percent_of_their_mean_size": 2.5}}}, {"quantity": "the strain at the peak, in per cent", "methods_and_checks": [{"for": ["-2 GPa", "4 GPa", "8 GPa"], "about": "The ideal strength is the first peak of the true stress against the engineering strain, along a path that keeps the cell's periodicity and the symmetry that the load leaves. It is an upper bound for a crystal with no defects, and real ones usually fail far below it. Each functional followed its own path in VASP 6.6.1 (a patched build). Values of this sort haven't been checked against measurements."}, {"for": ["0 GPa"], "about": "The ideal strength is the first peak of the true stress against the engineering strain, along a path that keeps the cell's periodicity and the symmetry that the load leaves. It is an upper bound for a crystal with no defects, and real ones usually fail far below it. Each functional followed its own path in VASP 6.6.1 (a patched build). On the cases calculated so far, the main method missed its check against published measurements, most of them taken from abstracts or at second hand: a crystal's lowest limit in shear differed from the stress at an indenter's first pop-in by 38% (1.9 GPa) at the median of 22 crystals, and was the higher in 12, and the order was right in 83% of the pairs whose measurements differ by over 30%."}], "members": [{"member": "-2 GPa", "r2SCAN": 15.5, "PBEsol": 15.6, "RPBE": 15.3}, {"member": "0 GPa", "r2SCAN": 15.6, "PBEsol": 15.7, "RPBE": 15.4}, {"member": "4 GPa", "r2SCAN": 15.7, "PBEsol": 15.8, "RPBE": 15.6}, {"member": "8 GPa", "r2SCAN": 15.7, "PBEsol": 15.8, "RPBE": 15.7}], "agreement": {"margin": 2.0, "all methods": {"on_each_member's_sign": {"agree": 4, "disagree": 0}, "on_each_pair's_order": {"agree": 0, "disagree": 0, "too_close_to_tell": 6}}, "PBEsol against r2SCAN": {"on_each_member's_sign": {"agree": 4, "disagree": 0}, "on_each_pair's_order": {"agree": 0, "disagree": 0, "too_close_to_tell": 6}, "mean_difference": 0.1, "mean_absolute_difference_as_percent_of_the_mean_size": 0.6, "mean_absolute_difference_in_changes_between_members_as_percent_of_their_mean_size": null}, "RPBE against r2SCAN": {"on_each_member's_sign": {"agree": 4, "disagree": 0}, "on_each_pair's_order": {"agree": 0, "disagree": 0, "too_close_to_tell": 6}, "mean_difference": -0.125, "mean_absolute_difference_as_percent_of_the_mean_size": 0.8, "mean_absolute_difference_in_changes_between_members_as_percent_of_their_mean_size": null}}}]}